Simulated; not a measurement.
{"formula": "K2BaCaSb2", "space_group": "Pmc2_1", "property": "band gap", "method": {"name": "HSE06, without phonons or spin–orbit coupling, but for the values that name the coupling", "program": "dft", "known_error": "In our tests on 150 semiconductors to which it gave 1 to 4 eV, HSE06 missed the measured gap by 0.3 eV on average, and was up to about 1 eV too narrow in ionic ones."}, "notes": ["The change that spin–orbit coupling makes to the gap is from HSE06 made self-consistent with it.", "In our tests on 16 gaps under 4 eV, HSE06 with the coupling was 0.2 eV narrower than measured on average, and it can be 1 eV narrower in an ionic crystal."], "values": {"band_gap_eV": 1.78, "gap_type": "direct", "valence_top_at": "Γ", "conduction_bottom_at": "Γ", "least_direct_gap_eV": 1.78, "band_gap_with_spin_orbit_eV": 1.62, "gap_type_with_spin_orbit": "indirect, but nearly direct", "least_direct_gap_with_spin_orbit_eV": 1.65}, "structure": {"cell": {"a": 5.302, "b": 10.069, "c": 8.64}, "sites": [["K", "2a", 0, 0.1587, 0], ["K", "2b", 0.5, 0.0799, 0.3129], ["Ba", "2a", 0, 0.4434, 0.343], ["Ca", "2b", 0.5, 0.3155, 0.6909], ["Sb", "2a", 0, 0.1758, 0.5961], ["Sb", "2b", 0.5, 0.3864, 0.0562]], "relaxed_in": "r²SCAN+rVV10", "starting_structure": "a guess, made by putting other elements into another crystal's structure, and relaxing or resizing it with learned potentials"}, "ground_state": {"method": "r²SCAN+rVV10", "program": "dft", "energy_above_hull_meV_per_atom": 0, "band_gap_eV": 1.6, "band_gap_with_spin_orbit_eV": 1.46, "magnetic_order": "none"}, "run_times": {"this_property": ["HSE06 single point with band energies (12 atoms, 45 k-points, bands at 10 k-points): 62 s on 32 vCPUs (Intel Xeon).", "HSE06 single point with band energies (12 atoms, 8 k-points, bands at 2 k-points): 29 s on 16 vCPUs (Intel Xeon).", "HSE06+SOC single point with band energies (12 atoms, 8 k-points, bands at 2 k-points): 95 s on 16 vCPUs (Intel Xeon).", "Together these used 66 vCPU-minutes."]}}